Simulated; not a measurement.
{"formula": "Rb2YF5", "space_group": "Pnma", "property": "orbital make-up of the electronic states", "method": {"name": "r²SCAN, with Löwdin's projections of the states", "program": "our DFT code", "known_error": "In our tests on 61 crystals, our DFT code and VASP agreed within 0.05 eV on a centre and 1 point on a share nine times in ten, but another choice of orbitals often changes a share by 10 to 60% of itself, and typically moves a centre by 0.1 eV, or by 0.3 for an early metal's d and 0.7 for a metal's p."}, "notes": ["Our DFT code projects the states on free atoms' orbitals, made orthogonal by Löwdin's method, and our own script averages over energy, so counts and shares are approximate.", "A shell's centre is the mean energy of the middle 80% of its filled states, over all its element's atoms, and its marks are the means around their 10% and 90% points. Its count includes its share of the bonds, so a formally empty shell has one too.", "What a shell has below the lowest energy that is counted, as in the 2s bands of N, O and F, is left out, so its count can be short.", "Energies are from the valence-band top, and states are counted down to −12 eV, or −17 for Rb 4p. A shell may have gaps between its marks, so its centre is a mean and needn't be a level. Weight in a distant band can pull a mark far out, and the centre too.", "The shares of the highest filled and the lowest empty state are means over any states that are degenerate with them. Those within 0.3 eV can differ, since a flatter band nearby can outweigh that state.", "The d shell of Y is wide enough to take in part of the neighbours' states, so its weight in the filled states can be too high.", "These states are calculated without spin–orbit coupling, which would split Rb 4p.", "The remaining notes are on the crystal's structure and ground state.", "The gap of a halide in r²SCAN is typically 25 to 35% too narrow, by our tests."], "caution": "Some of these results are doubtful; see the notes after them.", "structure": {"cell": {"a": 11.257, "b": 7.383, "c": 6.839}, "sites": [["Rb", "8d", 0.1702, 0.0031, 0.04], ["Y", "4c", 0.0025, 0.25, 0.56], ["F", "4c", 0.0152, 0.25, 0.8785], ["F", "4c", 0.1631, 0.25, 0.3808], ["F", "4c", 0.3156, 0.25, 0.8501], ["F", "8d", 0.0694, 0.5353, 0.6452]], "relaxed_in": "r²SCAN", "starting_structure": "a guess, made by putting other elements into another crystal's structure, and relaxing or resizing it with learned potentials"}, "values": {"filled_shells": {"Rb 4p": {"electrons_per_atom": 6.0, "centre_eV": -6.7, "lower_mark_eV": -7.0, "upper_mark_eV": -6.3}, "Y 4d": {"electrons_per_atom": 1.0, "centre_eV": -1.69, "lower_mark_eV": -2.6, "upper_mark_eV": -0.9}, "F 2p": {"electrons_per_atom": 5.7, "centre_eV": -0.9, "lower_mark_eV": -1.9, "upper_mark_eV": -0.2}}, "shares_within_0.3_eV_of_the_valence_band_top_percent": {"F 2p": 97, "the rest": 2}, "shares_within_0.3_eV_of_the_conduction_band_bottom_percent": {"Y 4d": 2, "F 2p": 1, "the rest": 97}, "shares_of_the_highest_filled_state_percent": {"F 2p": 97, "the rest": 3}, "shares_of_the_lowest_empty_state_percent": {"Y 4d": 1, "the rest": 98}}, "ground_state": {"method": "r²SCAN", "program": "our DFT code", "energy_above_hull_meV_per_atom": 0, "magnetic_order": "none"}, "notes_on_the_results": {"notes": ["The highest energy at which Rb 4p holds most of the states is −6.22 eV, and the next band begins 3.90 eV above that.", "The rest of the states lies in shells that aren't named, such as most elements' outer s, or in no orbital, as between the atoms. At the conduction-band bottom it is so large that the named shells are a poor description. Most metals' empty p shells aren't projected on, so their neighbours' counts and shares take in part of that weight."]}, "run_times": {"this_property": ["Our DFT code, r²SCAN single point with density of states (32 atoms, 48 k-points, 320-point k-mesh for the density of states): 2.3 min on 16 vCPUs (Intel Xeon)."]}}